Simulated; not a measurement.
{"series": "Adsorption of compounds of W on Ru(0001), with a quarter layer of O in hcp hollows (2×2)", "what_changes": "the ligands", "about": "These values are gathered from the members' own records, and the series may have further members that aren't given here. A pair of members is compared in the methods that have both. The methods disagree on it if two put it in opposite orders, each by more than any stated margin, and it's otherwise too close to tell if one is within that margin. Signs are counted likewise. A percentage is null where the mean size is within the margin. Agreement between methods doesn't show that they're right.", "quantities": [{"quantity": "adsorption energy, in eV", "methods_and_checks": ["Plane-wave PAW DFT, with one adsorbate in a periodic slab's cell. A learned potential proposed the poses, r²SCAN+rVV10 relaxed the best, and the other functionals took its lowest structure, which they relaxed again on metals and left as it was elsewhere, so another form may be lower in them. Each value is for the lowest structure found in which the adsorbate stays whole, counted from the clean slab and the free adsorbate, and is negative for binding. A member that reacted in every start, or in effect in its lowest structure, is missing. Reactions weren't searched for and no barrier was calculated, so a member with no remark on a lower product may be only metastable too. Members can also differ in their cell, as each one's coverage shows, and unlike surfaces in their slab's thickness and in how fully they're ended."], "members": [{"member": "WOCl4", "note": "1.0 per nm²; W bonded to the surface's O at 2.02 Å; the search also met a lower product of a reaction, at -3.60 eV in r²SCAN+rVV10; its class is unchecked against measurements", "r²SCAN+rVV10": -3.07, "rev-vdW-DF2": -2.61, "vdW-DF2": -1.69}, {"member": "WCl5", "note": "1.0 per nm²; W bonded to the surface's O at 2.01 Å; its class is unchecked against measurements", "r²SCAN+rVV10": -3.75, "rev-vdW-DF2": -3.39, "vdW-DF2": -2.21}, {"member": "WF6", "note": "1.0 per nm²; W bonded to the surface's O at 1.79 Å, with 2 W–F bonds much stretched, with 2 Ru–O bonds of the slab opened; its class is unchecked against measurements; its own record has a doubt", "r²SCAN+rVV10": -0.93, "rev-vdW-DF2": -0.52, "vdW-DF2": -0.57}, {"member": "WCl6", "note": "1.0 per nm²; Cl bonded to the surface's Ru at 2.46 Å; the search also met a lower product of a reaction, at -6.18 eV in r²SCAN+rVV10; its class is unchecked against measurements", "r²SCAN+rVV10": -2.12, "rev-vdW-DF2": -1.61, "vdW-DF2": -1.31}, {"member": "W(CO)6", "note": "1.0 per nm²; W bonded to the surface's Ru at 2.82 Å; the search also met a lower product of a reaction, at -3.44 eV in r²SCAN+rVV10; its class is unchecked against measurements", "r²SCAN+rVV10": -3.01, "rev-vdW-DF2": -2.49, "vdW-DF2": -0.03}, {"member": "W(NtBu)2(NMe2)2", "note": "0.6 per nm²; W bonded to the surface's Ru at 2.66 Å; its class is unchecked against measurements", "r²SCAN+rVV10": -3.25, "rev-vdW-DF2": -2.59, "vdW-DF2": -1.28}], "agreement": {"margin": 0.05, "all methods": {"on_each_member's_sign": {"agree": 5, "disagree": 0, "too_close_to_tell": 1}, "on_each_pair's_order": {"agree": 11, "disagree": 3, "too_close_to_tell": 1}}, "rev-vdW-DF2 against r²SCAN+rVV10": {"on_each_member's_sign": {"agree": 6, "disagree": 0}, "on_each_pair's_order": {"agree": 14, "disagree": 0, "too_close_to_tell": 1}, "mean_difference": 0.487, "mean_absolute_difference_as_percent_of_the_mean_size": 18.1, "mean_absolute_difference_in_changes_between_members_as_percent_of_their_mean_size": 10.7}, "vdW-DF2 against r²SCAN+rVV10": {"on_each_member's_sign": {"agree": 5, "disagree": 0, "too_close_to_tell": 1}, "on_each_pair's_order": {"agree": 11, "disagree": 3, "too_close_to_tell": 1}, "mean_difference": 1.51, "mean_absolute_difference_as_percent_of_the_mean_size": 56.0, "mean_absolute_difference_in_changes_between_members_as_percent_of_their_mean_size": 95.4}}}]}